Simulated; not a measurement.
{"series": "Ordered monolayers: R–NH₂ → RNH₂*; bare anatase TiO₂(101); 3.45 molecules per nm²", "what_changes": "the tail", "about": "These values are gathered from the members' own records, and the series may have further members that aren't given here. A pair of members is compared in the methods that have both. The methods disagree on it if two put it in opposite orders, each by more than any stated margin, and it's otherwise too close to tell if one is within that margin. Signs are counted likewise. A percentage is null where the mean size is within the margin. Agreement between methods doesn't show that they're right.", "quantities": [{"quantity": "the energy of the equation, per molecule, in eV", "methods_and_checks": ["Plane-wave PAW DFT in VASP 6.6.1, at 0 K with no vibrations. rev-vdW-DF2 relaxed the structures, and r²SCAN+rVV10, optB88-vdW and BEEF-vdW are single points on those. These calculations missed our marks against measured monolayers, as their changes of work function are off by 69 to 87%, mostly too negative, and their energies are unchecked. A second, harder search of 55 random layers found a packing over 0.1 eV lower for 3 of them, by up to 0.3 eV (16%). It moved their changes of work function, which depend strongly on the packing, by about 0.14 eV (12%) on average, and by up to 1.6 eV."], "members": [{"member": "R = butyl", "rev-vdW-DF2": -1.46, "r²SCAN+rVV10": -1.58, "optB88-vdW": -1.68, "BEEF-vdW": -1.14}, {"member": "R = phenyl", "rev-vdW-DF2": -1.35, "r²SCAN+rVV10": -1.48, "optB88-vdW": -1.58, "BEEF-vdW": -1.03}, {"member": "R = 1H,1H,2H,2H-perfluorodecyl", "rev-vdW-DF2": -1.85, "r²SCAN+rVV10": -2.09, "optB88-vdW": -2.42, "BEEF-vdW": -1.83}, {"member": "R = dodecyl", "rev-vdW-DF2": -2.09, "r²SCAN+rVV10": -2.18, "optB88-vdW": -2.57, "BEEF-vdW": -1.73}, {"member": "R = octadecyl", "rev-vdW-DF2": -2.63, "r²SCAN+rVV10": -2.74, "optB88-vdW": -3.32, "BEEF-vdW": -2.08}], "agreement": {"margin": 0.1, "all methods": {"on_each_member's_sign": {"agree": 5, "disagree": 0}, "on_each_pair's_order": {"agree": 8, "disagree": 0, "too_close_to_tell": 2}}, "r²SCAN+rVV10 against rev-vdW-DF2": {"on_each_member's_sign": {"agree": 5, "disagree": 0}, "on_each_pair's_order": {"agree": 8, "disagree": 0, "too_close_to_tell": 2}, "mean_difference": -0.138, "mean_absolute_difference_as_percent_of_the_mean_size": 7.4, "mean_absolute_difference_in_changes_between_members_as_percent_of_their_mean_size": 10.0}, "optB88-vdW against rev-vdW-DF2": {"on_each_member's_sign": {"agree": 5, "disagree": 0}, "on_each_pair's_order": {"agree": 9, "disagree": 0, "too_close_to_tell": 1}, "mean_difference": -0.438, "mean_absolute_difference_as_percent_of_the_mean_size": 23.3, "mean_absolute_difference_in_changes_between_members_as_percent_of_their_mean_size": 40.1}, "BEEF-vdW against rev-vdW-DF2": {"on_each_member's_sign": {"agree": 5, "disagree": 0}, "on_each_pair's_order": {"agree": 9, "disagree": 0, "too_close_to_tell": 1}, "mean_difference": 0.314, "mean_absolute_difference_as_percent_of_the_mean_size": 16.7, "mean_absolute_difference_in_changes_between_members_as_percent_of_their_mean_size": 34.5}}}, {"quantity": "the change of work function, in eV", "methods_and_checks": ["Plane-wave PAW DFT in VASP 6.6.1, at 0 K with no vibrations. rev-vdW-DF2 relaxed the structures, and r²SCAN+rVV10, optB88-vdW and BEEF-vdW are single points on those. These calculations missed our marks against measured monolayers, as their changes of work function are off by 69 to 87%, mostly too negative, and their energies are unchecked. A second, harder search of 55 random layers found a packing over 0.1 eV lower for 3 of them, by up to 0.3 eV (16%). It moved their changes of work function, which depend strongly on the packing, by about 0.14 eV (12%) on average, and by up to 1.6 eV."], "members": [{"member": "R = butyl", "rev-vdW-DF2": -2.17, "r²SCAN+rVV10": -2.2, "optB88-vdW": -2.18, "BEEF-vdW": -2.16}, {"member": "R = phenyl", "rev-vdW-DF2": -1.76, "r²SCAN+rVV10": -1.78, "optB88-vdW": -1.77, "BEEF-vdW": -1.74}, {"member": "R = 1H,1H,2H,2H-perfluorodecyl", "rev-vdW-DF2": -0.98, "r²SCAN+rVV10": -0.99, "optB88-vdW": -0.98, "BEEF-vdW": -0.94}, {"member": "R = dodecyl", "rev-vdW-DF2": -2.26, "r²SCAN+rVV10": -2.29, "optB88-vdW": -2.27, "BEEF-vdW": -2.25}, {"member": "R = octadecyl", "rev-vdW-DF2": -2.18, "r²SCAN+rVV10": -2.21, "optB88-vdW": -2.19, "BEEF-vdW": -2.17}], "agreement": {"margin": 0.3, "all methods": {"on_each_member's_sign": {"agree": 5, "disagree": 0}, "on_each_pair's_order": {"agree": 7, "disagree": 0, "too_close_to_tell": 3}}, "r²SCAN+rVV10 against rev-vdW-DF2": {"on_each_member's_sign": {"agree": 5, "disagree": 0}, "on_each_pair's_order": {"agree": 7, "disagree": 0, "too_close_to_tell": 3}, "mean_difference": -0.024, "mean_absolute_difference_as_percent_of_the_mean_size": 1.3, "mean_absolute_difference_in_changes_between_members_as_percent_of_their_mean_size": 1.7}, "optB88-vdW against rev-vdW-DF2": {"on_each_member's_sign": {"agree": 5, "disagree": 0}, "on_each_pair's_order": {"agree": 7, "disagree": 0, "too_close_to_tell": 3}, "mean_difference": -0.008, "mean_absolute_difference_as_percent_of_the_mean_size": 0.4, "mean_absolute_difference_in_changes_between_members_as_percent_of_their_mean_size": 0.7}, "BEEF-vdW against rev-vdW-DF2": {"on_each_member's_sign": {"agree": 5, "disagree": 0}, "on_each_pair's_order": {"agree": 7, "disagree": 0, "too_close_to_tell": 3}, "mean_difference": 0.018, "mean_absolute_difference_as_percent_of_the_mean_size": 1.0, "mean_absolute_difference_in_changes_between_members_as_percent_of_their_mean_size": 2.3}}}]}